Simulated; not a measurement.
{"formula": "Sc5NiIn2", "space_group": "Pbam", "property": "Bader charges", "method": {"name": "r²SCAN, with Bader's analysis of the density", "program": "our DFT code", "known_error": "In our tests on over 100 crystals, our DFT code's and VASP's mean charges of an element differed by 0.01 e in the median, and by about 0.3 e at most, in perchlorates, where our DFT code's match a calculation with all the electrons."}, "notes": ["A Bader charge is not an oxidation state: in a salt it's usually smaller, and in an alloy it also counts how the atoms share the space.", "Our own script averages the atoms' charges, and gives any maximum of the density on a bond between two like atoms of a non-metal or metalloid to those atoms.", "Electrons between the atoms, as in an electride, count as an atom's unless the density has a maximum there."], "caution": "The crystal's structure or ground state is in some doubt; see the notes after the results.", "structure": {"cell": {"a": 6.285, "b": 11.763, "c": 4.647}, "sites": [["Sc", "2a", 0, 0, 0], ["Sc", "4g", 0.0999, 0.2862, 0], ["Sc", "4h", 0.1756, 0.588, 0.5], ["Ni", "2c", 0, 0.5, 0], ["In", "4h", 0.1345, 0.8455, 0.5]], "relaxed_in": "r²SCAN", "starting_structure": "a guess, made by putting other elements into a known structure and scaling its cell"}, "values": {"mean_charges_e": {"Sc": 1.33, "Ni": -2.43, "In": -2.11}, "mean_basin_volumes_Å3": {"Sc": 13.7, "Ni": 30.6, "In": 36.4}}, "ground_state": {"method": "r²SCAN", "program": "our DFT code", "energy_above_hull_meV_per_atom": 75, "magnetic_order": "antiferromagnetic", "kind_of_order_is_decided_in_this_method": false}, "notes_on_the_results": {"notes": ["The remaining notes are on the crystal's structure and ground state.", "The magnetic order is undecided, since the lowest states are too close to rank with confidence. DFT often gives a metal weak moments that the real one lacks, so this one's may not be real."]}, "run_times": {"this_property": ["Our DFT code, r²SCAN single point with Bader charges (32 atoms, 144 k-points, spin-polarised): 9.4 min on 16 vCPUs (AMD EPYC)."]}}